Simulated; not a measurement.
{"subject": "Diffusion of Mg in place of Al, with one Al vacancy, along the Σ3 (111)[1-10] symmetric tilt boundary of IrAl (CsCl type)", "series": ["Vacancies, alone or with a guest, diffusing along the Σ3 (111)[1-10] symmetric tilt boundary of IrAl (CsCl type), in which the moving element changes", "Diffusion of Mg in place of Al, with one Al vacancy, along grain boundaries of IrAl (CsCl type), in which the boundary changes"], "method": "Plane-wave PAW r²SCAN, at a cutoff of 570 eV, with no spin–orbit coupling, zero-point energy, tunnelling or entropy. The periodic cell has 128 sites and one defect, 8.5 Å from its images. Its size is fixed, as are the atoms at its second boundary, 14.5 Å away. The perfect crystal's cell has 128 sites, and meshes that are about as dense. The perfect crystal's lowest form was also relaxed in r²SCAN in a cell of 432 sites. That changes its lowest energy by -0.15 eV in r²SCAN, and the segregation energies count from there. PBEsol and RPBE take r²SCAN's change. The perfect crystal's barriers are still the smaller cell's. A learned potential proposed the defect's forms and the hops between them, some of several atoms at once, within about 4.5 Å of the boundary. An optimiser of ours then relaxed on r²SCAN's forces the forms that might be lowest, and the forms and saddles of the lowest routes, aiming at 0.03 eV/Å, on 6 k-points and with a Gaussian smearing of 0.25 eV. Those runs had no spin. It passed by those of the host's hops that the potential, corrected by the case's DFT results, put about 0.3 eV or more under their route's top. Hops in which atoms pass from site to site in a ring round the cell, or that take an antisite about half its width from the rest of the defect, were left out. Each relaxed hop was traced from end to end, in steps that move no atom by more than about 1 Å, so a short one may have no points but its ends and its top. No frequencies were calculated. Each energy is a single point on 32 k-points, with a search for lower electronic states, extrapolated from a smearing of 0.15 eV. There the program solves a few k-points and interpolates to the rest, and the search's trials take a coarser mesh. The other methods are such single points on r²SCAN's deciding structures, on 32 k-points, scaled to their own volume of IrAl: PBEsol (330 eV, lengths × 0.9984) and RPBE (330 eV, lengths × 1.0128). Lengths, charges and moments are r²SCAN's. A route is a chain of hops that carries Mg on without end, at least partly along the named direction, and its migration barrier is its highest point over that defect's lowest form. A guest and its vacancy or extra atom travel together, within about half the cell's width, so routes on which they part are left out. Of the host's atoms only Al was sent from site to site, so forms and routes with antisites weren't sought, though any that turned up count. They could raise or lower the barrier. Each migration barrier counts from the lowest state in its own cell, so where the boundary binds the mover it can have a higher one than the crystal and still carry more.", "known_errors": "In random cases without a gap, a second search, twice as hard and on another potential, changed the easiest direction's value by 0.03 eV on average (2% of the mean value), and by over 0.1 eV in 4 of 32, and the other direction's by 0.02 eV on average (1% of the mean value), and by over 0.1 eV in 3 of 32. In tests, mostly of metals' grain boundaries, a new search in a cell of about twice the area changed the easiest direction's value by 0.15 eV on average (8% of the mean value), and by over 0.1 eV in 7 of 12, and the other direction's by 0.13 eV on average (6% of the mean value), and by over 0.1 eV in 3 of 11. One ordered boundary or interface at 0 K isn't a real one, which is more disordered and has many routes. Perfect IrAl is barely stable against vacancies, and in r²SCAN slightly unstable. ", "lab_check": "Too few measurements could be compared to pass or fail our migration barriers in conducting compounds. The mean error of r²SCAN was 1.56 eV for 3 loosely measured activation energies of guests in films of TiN (205% of their size, with all of ours too high). Such measurements disagree widely, and a film may have open gaps between its grains.", "clean_boundary": {"method": "r²SCAN", "crystal": "CsCl type", "sigma": 3, "disorientation_deg": 60.0, "energy_J_m2": 1.556, "excess_volume_A": 0.63, "work_of_separation_J_m2": 3.53, "roomiest_hole_radius_A": 2.11, "roomiest_hole_radius_in_the_bulk_A": 1.67, "repeat_in_coincidence_cells": 1, "found_by": "A search of 949 trials on interatomic potentials, ranked by the learned PET-MAD, varied the grains' slide, the boundary's number of atoms and its repeat, at the crystal's composition. r²SCAN relaxed the lowest candidates, and this is the lowest of those that ended soundly, or the simplest that ties with it."}, "in_the_perfect_crystal": [{"defect": "Mg in place of Al, with one Al vacancy", "searched": {"PET-MAD": {"starts": 20, "forms": 5, "paths": 4}, "r²SCAN": {"forms": 5, "paths": 2}}, "forms": [{"form": "A", "Mg": {"neighbours_A": {"Ir": [2.63, 2.63, 2.63, 2.63, 2.63, 2.64, 2.64, 2.64], "Al": [2.97, 2.97, 2.97, 2.97, 2.99, 2.99]}, "next_atom_beyond_those_A": 4.23, "Voronoi_volume_A3": 13.8, "from_the_nearest_Al_site_A": 0.0, "Bader_charge_e": 1.64}, "emptiest_Al_site_before_it_was_emptied": {"neighbours_A": {"Ir": [2.59, 2.59, 2.59, 2.59, 2.59, 2.59, 2.59, 2.59], "Al": [2.99, 2.99, 2.99, 2.99, 2.99, 2.99]}, "next_atom_beyond_those_A": 4.23, "Voronoi_volume_A3": 13.4}, "nearest_atom_to_that_site_now_A": 2.59, "Mg_to_that_A": 6.69, "over_the_lowest_form_eV": {"r²SCAN": 0.0}}, {"form": "B", "Mg": {"neighbours_A": {"Ir": [2.62, 2.63, 2.63, 2.63, 2.64, 2.64, 2.64, 2.66], "Al": [2.96, 2.96, 2.96, 2.99, 2.99, 2.99]}, "next_atom_beyond_those_A": 4.21, "Voronoi_volume_A3": 13.9, "from_the_nearest_Al_site_A": 0.03, "Bader_charge_e": 1.64}, "emptiest_Al_site_before_it_was_emptied": {"neighbours_A": {"Ir": [2.59, 2.59, 2.59, 2.59, 2.59, 2.59, 2.59, 2.59], "Al": [2.99, 2.99, 2.99, 2.99, 2.99, 2.99]}, "next_atom_beyond_those_A": 4.23, "Voronoi_volume_A3": 13.4}, "nearest_atom_to_that_site_now_A": 2.54, "Mg_to_that_A": 5.16, "over_the_lowest_form_eV": {"r²SCAN": 0.04}}, {"form": "C", "Mg": {"neighbours_A": {"Ir": [2.62, 2.62, 2.64, 2.64, 2.64, 2.64, 2.64, 2.64], "Al": [2.95, 2.95, 2.96, 2.96, 2.98, 2.98]}, "next_atom_beyond_those_A": 4.21, "Voronoi_volume_A3": 13.8, "from_the_nearest_Al_site_A": 0.02, "Bader_charge_e": 1.64}, "emptiest_Al_site_before_it_was_emptied": {"neighbours_A": {"Ir": [2.59, 2.59, 2.59, 2.59, 2.59, 2.59, 2.59, 2.59], "Al": [2.99, 2.99, 2.99, 2.99, 2.99, 2.99]}, "next_atom_beyond_those_A": 4.23, "Voronoi_volume_A3": 13.4}, "nearest_atom_to_that_site_now_A": 2.58, "Mg_to_that_A": 4.22, "over_the_lowest_form_eV": {"r²SCAN": 0.06}}, {"form": "D", "Mg": {"neighbours_A": {"Ir": [2.61, 2.61, 2.61, 2.61, 2.66, 2.66, 2.66, 2.66], "Al": [2.96, 2.96, 2.96, 2.96, 3.03]}, "next_atom_beyond_those_A": 4.14, "Voronoi_volume_A3": 14.2, "from_the_nearest_Al_site_A": 0.06, "Bader_charge_e": 1.63}, "emptiest_Al_site_before_it_was_emptied": {"neighbours_A": {"Ir": [2.59, 2.59, 2.59, 2.59, 2.59, 2.59, 2.59, 2.59], "Al": [2.99, 2.99, 2.99, 2.99, 2.99, 2.99]}, "next_atom_beyond_those_A": 4.23, "Voronoi_volume_A3": 13.4}, "nearest_atom_to_that_site_now_A": 2.6, "Mg_to_that_A": 2.94, "over_the_lowest_form_eV": {"r²SCAN": 0.25}}], "main_hops": [{"hop": 1, "between_forms": ["D", "D"], "atoms_that_move_A": [["Mg", 2.88]], "Mg_at_the_top": {"neighbours_A": {"Ir": [2.36, 2.36, 2.36, 2.36]}, "next_atom_beyond_those_A": 3.29, "Voronoi_volume_A3": 17.8, "Bader_charge_e": 1.58}, "top_over_its_two_ends_eV": {"r²SCAN": [2.63, 2.63]}, "top_over_the_lowest_form_eV": {"r²SCAN": 2.88}}], "lowest_route_in_any_direction": {"hops_in_a_repeat": 5, "repeat_A": 2.99, "highest_hop": 1, "migration_barrier_eV": {"r²SCAN": 2.88, "PBEsol": 2.78, "RPBE": 2.56}}}], "at_the_boundary": [{"defect": "Mg in place of Al, with one Al vacancy", "searched": {"PET-MAD": {"starts": 47, "forms": 25, "paths": 37}, "r²SCAN": {"forms": 7, "paths": 3}}, "forms": [{"form": "A", "Mg": {"height_A": 0.04, "neighbours_A": {"Ir": [2.79, 2.8, 2.8, 2.81, 2.82, 2.82, 2.92, 2.99], "Al": [3.13, 3.13, 3.13, 3.14, 3.15, 3.15]}, "next_atom_beyond_those_A": 4.23, "Voronoi_volume_A3": 17.9, "from_the_nearest_Al_site_A": 0.04, "Bader_charge_e": 1.64}, "emptiest_Al_site_before_it_was_emptied": {"height_A": 3.79, "neighbours_A": {"Ir": [2.5, 2.58, 2.58, 2.58, 2.59, 2.6, 2.6, 2.6], "Al": [2.98, 2.98, 2.98, 3.05, 3.05, 3.05]}, "next_atom_beyond_those_A": 4.22, "Voronoi_volume_A3": 13.3}, "nearest_atom_to_that_site_now_A": 2.4, "Mg_to_that_A": 4.47, "over_the_lowest_form_eV": {"r²SCAN": 0.0}}, {"form": "B", "Mg": {"height_A": 0.05, "neighbours_A": {"Ir": [2.79, 2.8, 2.8, 2.8, 2.8, 2.84, 2.91, 3.0], "Al": [3.12, 3.12, 3.12, 3.15, 3.15]}, "next_atom_beyond_those_A": 4.21, "Voronoi_volume_A3": 18.6, "from_the_nearest_Al_site_A": 0.05, "Bader_charge_e": 1.64}, "emptiest_Al_site_before_it_was_emptied": {"height_A": 1.96, "neighbours_A": {"Ir": [2.53, 2.53, 2.53, 2.65, 2.65, 2.65, 2.7], "Al": [3.05, 3.05, 3.05, 3.13, 3.13, 3.13]}, "next_atom_beyond_those_A": 3.92, "Voronoi_volume_A3": 15.2}, "nearest_atom_to_that_site_now_A": 2.59, "Mg_to_that_A": 3.09, "over_the_lowest_form_eV": {"r²SCAN": 0.25}}, {"form": "C", "Mg": {"height_A": 1.74, "neighbours_A": {"Ir": [2.61, 2.61, 2.65, 2.71, 2.78, 2.78, 2.91], "Al": [3.03, 3.03, 3.12, 3.12, 3.22]}, "next_atom_beyond_those_A": 3.66, "Voronoi_volume_A3": 17.5, "from_the_nearest_Al_site_A": 0.23, "Bader_charge_e": 1.63}, "emptiest_Al_site_before_it_was_emptied": {"height_A": 0.0, "neighbours_A": {"Ir": [2.76, 2.76, 2.76, 2.76, 2.76, 2.76, 2.97, 2.97], "Al": [3.13, 3.13, 3.13, 3.13, 3.13, 3.13]}, "next_atom_beyond_those_A": 4.23, "Voronoi_volume_A3": 17.4}, "nearest_atom_to_that_site_now_A": 2.77, "Mg_to_that_A": 2.94, "over_the_lowest_form_eV": {"r²SCAN": 0.68}}, {"form": "D", "Mg": {"height_A": 1.78, "neighbours_A": {"Ir": [2.61, 2.62, 2.62, 2.72, 2.73, 2.73, 2.86], "Al": [3.1, 3.1, 3.12, 3.12, 3.13, 3.14]}, "next_atom_beyond_those_A": 3.79, "Voronoi_volume_A3": 16.4, "from_the_nearest_Al_site_A": 0.18, "Bader_charge_e": 1.63}, "emptiest_Al_site_before_it_was_emptied": {"height_A": 1.96, "neighbours_A": {"Ir": [2.53, 2.53, 2.53, 2.65, 2.65, 2.65, 2.7], "Al": [3.05, 3.05, 3.05, 3.13, 3.13, 3.13]}, "next_atom_beyond_those_A": 3.92, "Voronoi_volume_A3": 15.2}, "nearest_atom_to_that_site_now_A": 2.59, "Mg_to_that_A": 5.65, "over_the_lowest_form_eV": {"r²SCAN": 0.74}}, {"form": "E", "Mg": {"height_A": 1.8, "neighbours_A": {"Ir": [2.58, 2.58, 2.58, 2.73, 2.73, 2.73, 2.85], "Al": [3.11, 3.11, 3.11, 3.12, 3.12, 3.12]}, "next_atom_beyond_those_A": 3.76, "Voronoi_volume_A3": 16.2, "from_the_nearest_Al_site_A": 0.16, "Bader_charge_e": 1.64}, "emptiest_Al_site_before_it_was_emptied": {"height_A": 0.0, "neighbours_A": {"Ir": [2.76, 2.76, 2.76, 2.76, 2.76, 2.76, 2.97, 2.97], "Al": [3.13, 3.13, 3.13, 3.13, 3.13, 3.13]}, "next_atom_beyond_those_A": 4.23, "Voronoi_volume_A3": 17.4}, "nearest_atom_to_that_site_now_A": 2.67, "Mg_to_that_A": 5.21, "over_the_lowest_form_eV": {"r²SCAN": 0.79}}], "main_hops": [{"hop": 1, "between_forms": ["B", "C"], "atoms_that_move_A": [["Mg", 2.89]], "Mg_at_the_top": {"height_A": 0.6, "neighbours_A": {"Ir": [2.5, 2.5]}, "next_atom_beyond_those_A": 2.8, "Voronoi_volume_A3": 20.8, "Bader_charge_e": 1.61}, "top_over_its_two_ends_eV": {"r²SCAN": [1.0, 0.56]}, "top_over_the_lowest_form_eV": {"r²SCAN": 1.24}}, {"hop": 2, "between_forms": ["D", "C"], "atoms_that_move_A": [["Al", 3.01]], "Al_at_the_top": {"height_A": 0.59, "neighbours_A": {"Ir": [2.43, 2.43]}, "next_atom_beyond_those_A": 2.76, "Voronoi_volume_A3": 19.6, "Bader_charge_e": 1.98}, "top_over_its_two_ends_eV": {"r²SCAN": [0.66, 0.71]}, "top_over_the_lowest_form_eV": {"r²SCAN": 1.4}}, {"hop": 3, "between_forms": ["E", "D"], "atoms_that_move_A": [["Al", 3.02]], "Al_at_the_top": {"height_A": 0.6, "neighbours_A": {"Ir": [2.43, 2.43]}, "next_atom_beyond_those_A": 2.73, "Voronoi_volume_A3": 19.3, "Bader_charge_e": 2.01}, "top_over_its_two_ends_eV": {"r²SCAN": [0.7, 0.75]}, "top_over_the_lowest_form_eV": {"r²SCAN": 1.48}}], "lowest_route_along_[1-10]": {"hops_in_a_repeat": 10, "repeat_A": {"[1-10]": 2.11, "[11-2]": 3.67}, "highest_hop": 3, "migration_barrier_eV": {"r²SCAN": 1.48, "PBEsol": 1.56, "RPBE": 1.4}}, "lowest_route_along_[11-2]": {"hops_in_a_repeat": 10, "repeat_A": {"[1-10]": 2.11, "[11-2]": 3.67}, "highest_hop": 3, "migration_barrier_eV": {"r²SCAN": 1.48, "PBEsol": 1.56, "RPBE": 1.4}}}], "result": {"in the perfect crystal": {"migration_barrier_eV": {"r²SCAN": 2.88, "PBEsol": 2.78, "RPBE": 2.56}}, "along [1-10]": {"migration_barrier_eV": {"r²SCAN": 1.48, "PBEsol": 1.56, "RPBE": 1.4}}, "along [11-2]": {"migration_barrier_eV": {"r²SCAN": 1.48, "PBEsol": 1.56, "RPBE": 1.4}}, "easiest_top_over_the_lowest_state_in_the_perfect_crystal_eV": {"r²SCAN": 3.34, "PBEsol": 3.26, "RPBE": 2.95}, "with_the_segregation_energy_counted": {"about": "That difference plus the segregation energy is the change in the activation energy of the flux that this defect carries, while it's dilute and in equilibrium with the perfect crystal. A strongly bound one soon fills its sites, and then gains less. Another defect may carry more."}, "log10_rates": {"about": "The common logarithm of (kT/h) exp(−E/kT), per second, with that migration barrier as E. The prefactor is assumed, and entropies and correlation are left out, so it may be off by a few powers of ten. It's for a defect that is already there.", "at_100_C": {"easiest direction": {"r²SCAN": -7.1, "PBEsol": -8.2, "RPBE": -6.0, "spread": 2.2}, "perfect crystal": {"r²SCAN": -26.0, "PBEsol": -24.7, "RPBE": -21.7, "spread": 4.3}}, "at_400_C": {"easiest direction": {"r²SCAN": 2.1, "PBEsol": 1.5, "RPBE": 2.7, "spread": 1.2}, "perfect crystal": {"r²SCAN": -8.4, "PBEsol": -7.7, "RPBE": -6.0, "spread": 2.4}}}}, "structures": {"of": "Mg in place of Al, with one Al vacancy, at the boundary, relaxed in r²SCAN", "cell_A": [[8.4672, 0.0, 0.0], [4.2336, 7.3328, 0.0], [0.0, 0.0, 28.9184]], "boundary_at_z_A": 14.46, "symbols": "Ir Ir Ir Ir Ir Ir Ir Ir Al Al Al Al Al Al Al Al Al Al Al Al Ir Ir Ir Ir Ir Ir Ir Ir Ir Ir Ir Ir Ir Ir Ir Ir Ir Ir Ir Ir Ir Ir Ir Ir Ir Ir Ir Ir Ir Ir Ir Ir Ir Ir Ir Ir Ir Ir Ir Ir Ir Ir Ir Ir Ir Ir Ir Ir Ir Ir Ir Ir Ir Ir Ir Ir Al Al Al Al Al Al Al Al Al Al Al Al Al Al Al Al Al Al Al Al Al Al Al Al Al Al Al Al Al Al Al Al Al Al Al Al Al Al Al Al Al Al Al Al Al Al Al Al Al Al Mg", "lowest_form_A": [[3.18, 3.06, 1.29], [3.18, 3.06, 27.63], [5.29, 6.72, 1.29], [5.29, 6.72, 27.63], [7.41, 3.06, 1.29], [7.41, 3.06, 27.63], [9.53, 6.72, 1.29], [9.53, 6.72, 27.63], [3.18, 0.61, 0.0], [1.06, 1.83, 1.96], [1.06, 1.83, 26.96], [5.29, 4.28, 0.0], [3.18, 5.5, 1.96], [3.18, 5.5, 26.96], [7.41, 0.61, 0.0], [5.29, 1.83, 1.96], [5.29, 1.83, 26.96], [9.53, 4.28, 0.0], [7.41, 5.5, 1.96], [7.41, 5.5, 26.96], [3.18, 0.61, 2.98], [1.06, 1.83, 4.66], [3.18, 3.06, 6.37], [3.18, 0.61, 8.08], [1.06, 1.84, 9.8], [3.18, 3.05, 11.5], [3.18, 0.58, 13.07], [3.18, 0.54, 15.64], [3.18, 3.05, 17.4], [1.06, 1.83, 19.1], [3.18, 0.61, 20.82], [3.18, 3.06, 22.53], [1.06, 1.83, 24.25], [3.18, 0.61, 25.94], [5.29, 4.28, 2.97], [3.18, 5.5, 4.65], [5.29, 6.72, 6.37], [5.29, 4.28, 8.07], [3.18, 5.5, 9.77], [5.29, 6.73, 11.5], [5.35, 4.3, 13.18], [5.34, 4.3, 15.72], [5.29, 6.72, 17.42], [3.18, 5.5, 19.1], [5.29, 4.28, 20.82], [5.29, 6.72, 22.53], [3.18, 5.5, 24.25], [5.29, 4.28, 25.94], [7.41, 0.61, 2.97], [5.29, 1.83, 4.66], [7.41, 3.06, 6.38], [7.41, 0.6, 8.07], [5.3, 1.84, 9.8], [7.41, 3.05, 11.51], [7.41, 0.62, 13.17], [7.41, 0.61, 15.74], [7.41, 3.05, 17.42], [5.29, 1.83, 19.1], [7.41, 0.61, 20.82], [7.41, 3.05, 22.53], [5.29, 1.83, 24.25], [7.41, 0.61, 25.94], [9.52, 4.28, 2.97], [7.41, 5.5, 4.66], [9.53, 6.72, 6.37], [9.53, 4.28, 8.07], [7.41, 5.5, 9.8], [9.53, 6.73, 11.5], [9.47, 4.3, 13.18], [9.48, 4.3, 15.72], [9.53, 6.72, 17.42], [7.41, 5.5, 19.11], [9.53, 4.28, 20.82], [9.53, 6.72, 22.53], [7.41, 5.5, 24.25], [9.53, 4.28, 25.94], [3.18, 3.06, 3.79], [3.18, 0.61, 5.53], [1.06, 1.83, 7.25], [3.18, 3.01, 9.0], [1.08, 1.83, 12.42], [1.08, 1.83, 16.38], [3.18, 0.61, 18.19], [3.18, 3.05, 19.93], [1.06, 1.83, 21.67], [3.18, 0.61, 23.42], [3.18, 3.06, 25.13], [5.29, 6.72, 3.79], [5.29, 4.28, 5.5], [3.18, 5.5, 7.23], [5.34, 6.75, 9.0], [5.29, 4.28, 10.66], [3.18, 5.49, 12.42], [5.28, 6.74, 14.4], [3.18, 5.49, 16.39], [5.3, 4.28, 18.23], [5.3, 6.72, 19.93], [3.18, 5.5, 21.68], [5.29, 4.28, 23.42], [5.29, 6.72, 25.13], [7.41, 3.06, 3.8], [7.41, 0.61, 5.5], [5.29, 1.83, 7.25], [7.41, 3.06, 9.0], [7.41, 0.61, 10.66], [5.27, 1.83, 12.41], [7.42, 3.04, 14.42], [5.28, 1.83, 16.38], [7.41, 0.61, 18.23], [7.41, 3.05, 19.93], [5.29, 1.83, 21.67], [7.41, 0.61, 23.42], [7.41, 3.06, 25.13], [9.52, 6.72, 3.79], [9.53, 4.28, 5.5], [7.41, 5.51, 7.25], [9.48, 6.75, 9.0], [9.53, 4.28, 10.66], [7.41, 5.52, 12.39], [9.55, 6.74, 14.4], [7.41, 5.5, 16.42], [9.53, 4.28, 18.23], [9.53, 6.72, 19.93], [7.41, 5.5, 21.68], [9.53, 4.28, 23.42], [9.53, 6.72, 25.13], [3.18, 3.06, 14.42]], "top_of_the_easiest_route_A": [[3.18, 3.06, 1.29], [3.18, 3.06, 27.63], [5.29, 6.72, 1.29], [5.29, 6.72, 27.63], [7.41, 3.06, 1.29], [7.41, 3.06, 27.63], [9.53, 6.72, 1.29], [9.53, 6.72, 27.63], [3.18, 0.61, 0.0], [1.06, 1.83, 1.96], [1.06, 1.83, 26.96], [5.29, 4.28, 0.0], [3.18, 5.5, 1.96], [3.18, 5.5, 26.96], [7.41, 0.61, 0.0], [5.29, 1.83, 1.96], [5.29, 1.83, 26.96], [9.53, 4.28, 0.0], [7.41, 5.5, 1.96], [7.41, 5.5, 26.96], [3.18, 0.61, 2.97], [1.06, 1.83, 4.67], [3.18, 3.05, 6.38], [3.18, 0.61, 8.09], [1.06, 1.84, 9.81], [3.21, 3.06, 11.49], [3.24, 0.58, 13.22], [3.15, 0.62, 15.68], [3.18, 3.05, 17.42], [1.05, 1.84, 19.14], [3.18, 0.61, 20.83], [3.18, 3.06, 22.54], [1.06, 1.83, 24.26], [3.18, 0.61, 25.95], [5.29, 4.28, 2.97], [3.18, 5.5, 4.66], [5.3, 6.72, 6.38], [5.3, 4.28, 8.08], [3.18, 5.5, 9.78], [5.31, 6.7, 11.49], [5.28, 4.29, 13.18], [5.24, 4.31, 15.76], [5.3, 6.72, 17.43], [3.18, 5.5, 19.11], [5.3, 4.28, 20.84], [5.29, 6.72, 22.54], [3.18, 5.5, 24.25], [5.29, 4.28, 25.95], [7.41, 0.61, 2.97], [5.29, 1.83, 4.66], [7.41, 3.06, 6.38], [7.41, 0.61, 8.09], [5.3, 1.84, 9.8], [7.39, 3.07, 11.54], [7.35, 0.5, 13.23], [7.48, 0.77, 15.74], [7.39, 3.07, 17.47], [5.29, 1.83, 19.12], [7.41, 0.62, 20.84], [7.41, 3.06, 22.55], [5.29, 1.83, 24.26], [7.41, 0.61, 25.95], [9.53, 4.28, 2.97], [7.41, 5.5, 4.66], [9.53, 6.72, 6.38], [9.53, 4.28, 8.09], [7.41, 5.5, 9.8], [9.52, 6.73, 11.46], [9.6, 4.39, 13.23], [9.42, 4.14, 15.74], [9.52, 6.72, 17.38], [7.42, 5.5, 19.12], [9.52, 4.28, 20.84], [9.53, 6.72, 22.54], [7.41, 5.5, 24.26], [9.53, 4.28, 25.95], [3.18, 3.06, 3.79], [3.18, 0.61, 5.5], [1.06, 1.84, 7.25], [3.18, 3.05, 8.98], [3.17, 0.62, 10.7], [3.25, 3.06, 14.5], [1.12, 1.8, 16.51], [3.18, 0.61, 18.22], [3.18, 3.06, 19.94], [1.06, 1.83, 21.69], [3.18, 0.61, 23.42], [3.18, 3.06, 25.13], [5.29, 6.72, 3.79], [5.3, 4.28, 5.5], [3.18, 5.5, 7.22], [5.3, 6.72, 8.98], [5.3, 4.28, 10.68], [3.19, 5.5, 12.38], [5.33, 6.66, 14.5], [2.48, 5.9, 15.06], [5.26, 4.3, 18.24], [5.29, 6.72, 19.94], [3.17, 5.5, 21.66], [5.29, 4.28, 23.42], [5.29, 6.72, 25.13], [7.41, 3.06, 3.79], [7.41, 0.61, 5.5], [5.3, 1.84, 7.24], [7.42, 3.05, 8.99], [7.43, 0.62, 10.71], [5.31, 1.81, 12.52], [7.3, 3.12, 14.5], [5.29, 1.83, 16.42], [7.41, 0.58, 18.23], [7.41, 3.06, 19.95], [5.29, 1.83, 21.68], [7.41, 0.61, 23.42], [7.41, 3.06, 25.13], [9.53, 6.72, 3.79], [9.53, 4.28, 5.5], [7.41, 5.5, 7.24], [9.53, 6.72, 8.98], [9.53, 4.26, 10.71], [7.44, 5.5, 12.52], [7.41, 5.5, 16.42], [9.55, 4.3, 18.23], [9.53, 6.72, 19.92], [7.41, 5.5, 21.68], [9.53, 4.28, 23.42], [9.53, 6.72, 25.13], [1.05, 1.84, 12.7]]}, "run_times": ["search for forms and paths on the learned potential PET-MAD (127 atoms): 475 s on 16 vCPUs (AMD EPYC).", "force constants on the learned potential PET-MAD, from which DFT's optimiser starts, 3 runs (127 atoms): 39 to 99 s each on 8 vCPUs (AMD EPYC, Intel Xeon).", "r²SCAN relaxations of forms, paths and saddles in the DFT code, 3 runs (127 atoms): 29 to 66 s each on one H100.", "search for forms and paths on the learned potential PET-MAD, 7 runs (127 atoms): 2 to 138 s each on 8 vCPUs (AMD EPYC, Intel Xeon).", "r²SCAN single point, with a search for lower electronic states, in the DFT code, 16 runs (127 to 432 atoms): 37 to 101 s each on one H100.", "PBEsol stresses of the perfect crystal, for its lattice, in the DFT code (2 atoms): 8 s on 16 vCPUs (AMD EPYC).", "PBEsol single point, with a search for lower electronic states, in the DFT code, 5 runs (127 atoms): 17 to 23 s each on one H100.", "RPBE stresses of the perfect crystal, for its lattice, in the DFT code (2 atoms): 8 s on 16 vCPUs (AMD EPYC).", "RPBE single point, with a search for lower electronic states, in the DFT code, 5 runs (127 atoms): 19 to 26 s each on one H100.", "r²SCAN single point, with a search for lower electronic states, in the DFT code (128 atoms): 44 s on one H200.", "PBEsol single point, with a search for lower electronic states, in the DFT code (128 atoms): 16 s on one H200.", "RPBE single point, with a search for lower electronic states, in the DFT code (128 atoms): 17 s on one H200.", "r²SCAN relaxations of forms, paths and saddles in the DFT code, 6 runs (127 atoms): 298 to 561 s each on 8 vCPUs (AMD EPYC 9755).", "r²SCAN single point, with a search for lower electronic states, in the DFT code (128 atoms): 322 s on 16 vCPUs (AMD EPYC).", "PBEsol single point, with a search for lower electronic states, in the DFT code (128 atoms): 93 s on 16 vCPUs (AMD EPYC).", "RPBE single point, with a search for lower electronic states, in the DFT code (128 atoms): 83 s on 16 vCPUs (AMD EPYC).", "r²SCAN relaxation (127 atoms): 171 s on 8 vCPUs (AMD EPYC 9755).", "r²SCAN relaxation (431 atoms): 19 s on one H100."]}